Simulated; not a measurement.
{"material": "Pm-3m YPd₃(111) on Fm-3m Na₂O(111)", "family": "metals on semiconductors and insulators", "design": {"substrate": "Na2O", "film": "YPd3", "fit": 1}, "method": "One abrupt interface between two stoichiometric slabs in vacuum, at 0 K, with the film strained to the substrate. Indices are on the axes of each space group's standard setting. Each crystal was relaxed beforehand in r²SCAN+rVV10 in VASP. The learned potential PET-MAD ranked its faces and endings, and with D3 chose the arrangement, and but for magnetic metals and some other magnets set the film's thinning and inner displacements and each slab's far face, which DFT holds as they are. r²SCAN+rVV10 in our DFT code (PAW, 480 eV, dipole correction) relaxed up to 6 Å on each side of the interface, and the same atoms of each slab alone, for up to three pairs of endings. The values are those of the pair with the highest work of separation less the cost of its two cuts, which is the potential's less what the bare slabs gain in DFT. Band edges are those of the unstrained bulk crystals in HSE06, plus any spin–orbit shift from r²SCAN in VASP, lined up by the atoms' potentials in each slab's middle, and followed to the interface along any field there.", "check_against_measurements": {"summary": "The barriers were compared with published measurements on 249 pairs, whatever face was measured and with a pair's two barriers related by its measured gap, and were 0.45 eV off for electrons and 0.53 for holes (root mean square), with the largest misses on wide gaps. Their differences between two substrates under one metal beat predicting none, though for electrons only narrowly without the gaps of over 5 eV, but those between two metals on one substrate didn't: they were 0.44 eV off against 0.38, though 70% of those measured at 0.2 eV or more had the right sign. The works were compared with those of 62 pairs, mostly from liquid drops on ceramics or glass and then raised by 28% (the median by which the solid metals' calculated surface energies exceed their liquids' measured surface tensions), and were 0.76 J/m² too high on average, most of all on nitrides, SiC and diamond, and their differences were worse than predicting none (1.04 against 0.54 J/m²). The dipole is unchecked. Where two metals' barriers were calculated to differ by 0.65 eV or more, the measured difference was typically a third of that, so a ranking of metals is the calculation's, and may not hold in real contacts. The 25 electron barriers that were calculated at 0.6 eV or less, with 1.5 eV or more for holes, were 0.5 eV too low on average. About a fifth of the library was added after this comparison: most of its magnets, ordered alloys and semimetals, every crystal of over 24 atoms, and those with Pr, Nd or a noble gas. Eleven electron barriers with those metals, seven of them Cr's, were then 0.77 eV off, or 0.43 without Cr on BN, which was 2.2 eV too low. Three more were stopped unfinished.", "properties": {"electron barrier": {"bar": "missed, with an error in a change of substrate of 0.63 eV, against a bar of 0.40 and 1.31 for predicting no change", "least_change_taken_as_resolved": "0.65 eV"}, "hole barrier": {"bar": "missed, with an error in a change of substrate of 0.80 eV, against a bar of 0.40 and 1.71 for predicting no change", "least_change_taken_as_resolved": "0.8 eV"}}, "failed": {"a barrier's change between two metals on one substrate": "an error of 0.44 eV, against a bar of 0.40 and 0.38 for predicting no change", "work of separation": "an error in a change of 1.04 J/m², against a bar of 0.45 and 0.54 for predicting no change"}}, "known_limit": "Against measurements of liquid metals on crystals with a gap, this method's works of separation did worse than predicting no change. They are those of ideal, clean faces, and can be many times the measured ones, above all on diamond, SiC and nitrides. Our DFT code often warns that a k-mesh, which is shifted off Γ, lacks the crystal's symmetry. For 107 bulk crystals with that warning, the HSE06 gaps were within 0.1 eV of VASP's. Its effect on the slabs is untested.", "warnings": ["Nothing tests how far the two crystals would react in time, or whether this interface could be grown. Other faces, endings or oxygen contents can give very different values."], "caution": "Some of these results are doubtful; see the notes after them.", "substrate": {"formula": "Na2O", "space_group": "Fm-3m", "lattice_lengths_A": [5.461, 5.461, 5.461], "face": "(111)", "cells_in_the_ending": 1, "outer_planes_before_relaxing": "Na, O at 0.8 Å, Na at 1.6 Å", "on_the_relaxed_bare_face": "each element's outermost atom lies at a depth of 0.0 Å for Na and 0.8 Å for O", "hse06_gap_eV": 3.59, "r2scan_rvv10_gap_without_spin_orbit_coupling_eV": 2.64, "spin_orbit_coupling_included": false, "bare_ionisation_energy_eV": 3.93, "bare_electron_affinity_eV": 0.34}, "film": {"formula": "YPd3", "space_group": "Pm-3m", "lattice_lengths_A": [4.083, 4.083, 4.083], "face": "(111)", "cells_in_the_ending": 1, "outer_planes_before_relaxing": "YPd₃, YPd₃ at 2.4 Å", "on_the_relaxed_bare_face": "each element's outermost atom lies at a depth of 0.0 Å for Y and 0.1 Å for Pd", "note": "The lattice lengths are the unstrained crystal's, and the bare levels the strained film's.", "bare_work_function_eV": 4.13}, "fit": "3 cells of YPd₃(111) on 7 of Na₂O(111), with [11-2] along [2-31], in 90.4 Å² and 186 atoms; the film is strained by +2.1% and +2.1% in the plane and −1.6% along its normal", "values": {"electron_barrier_eV": 1.44, "hole_barrier_eV": 2.15, "work_of_separation_J_per_m2": 0.97, "shortest_distance_across_A": 2.1, "interface_dipole_eV": 2.35}, "standard_errors": {}, "definitions": {"electron_barrier_eV": "The substrate's conduction edge less the Fermi level.", "hole_barrier_eV": "The Fermi level less the substrate's valence edge.", "work_of_separation_J_per_m2": "The energy to part the interface into two relaxed slabs, with the film still strained.", "shortest_distance_across_A": "The shortest distance between an atom of the substrate and one of the film.", "interface_dipole_eV": "How far joining raises the film's levels against the substrate's, from where a common vacuum level puts them."}, "search": ["the learned potential PET-MAD, with D3's dispersion, relaxed 32 placings, and has a work of separation of 1.15 J/m² for this one", "Na₂O ends, before relaxing and in one cell of its face, in Na, O at 0.8 Å, Na at 1.6 Å", "YPd₃ ends, before relaxing and in one cell of its face, in YPd₃, YPd₃ at 2.4 Å"], "other_endings": [], "bonding": "shortest distance across 2.10 Å (Y–O, the film's atom first); contacts within 1.17 times their covalent radii and 0.7 Å of both atoms' shortest: Y–O 2.2 per nm² at 2.10–2.11 Å, Pd–Na 19.9 per nm² at 2.74–3.56 Å, Y–Na 1.1 per nm² at 3.21 Å", "structure": {"cell_A": [[-1.931, 10.032, 0.0], [-7.723, -6.688, 0.0], [0.0, 0.0, 43.2]], "symbols": "Na O Na Na O Na Na O Na Na O Na Na O Na Na O Na Na O Na Na O Na Na O Na Na O Na Na O Na Na O Na Na O Na Na O Na Na O Na Na O Na Na O Na Na O Na Na O Na Na O Na Na O Na Na O Na Na O Na Na O Na Na O Na Na O Na Na O Na Na O Na Na O Na Na O Na Na O Na Na O Na Na O Na Na O Na Na O Na Na O Na Na O Na Na O Na Na O Na Na O Na Na O Na Na O Na Y Pd Pd Pd Y Pd Pd Pd Y Pd Pd Pd Y Pd Pd Pd Y Pd Pd Pd Y Pd Pd Pd Y Pd Pd Pd Y Pd Pd Pd Y Pd Pd Pd Y Pd Pd Pd Y Pd Pd Pd Y Pd Pd Pd Y Pd Pd Pd Y Pd Pd Pd Y Pd Pd Pd", "substrate_atoms": 126, "positions_from_the_learned_potential_A": [[-5.79, -3.35, 6.87], [-3.86, -2.23, 7.69], [-5.79, -1.12, 8.5], [-3.86, -2.23, 10.08], [-5.79, -1.12, 10.85], [-5.79, -3.34, 11.64], [-5.79, -1.11, 13.22], [-5.79, -3.34, 14.01], [-3.86, -2.23, 14.8], [-5.79, -3.34, 16.37], [-3.86, -2.23, 17.16], [-5.79, -1.11, 17.95], [-3.85, -2.22, 19.53], [-5.77, -1.1, 20.37], [-5.73, -3.35, 21.11], [-5.75, -1.17, 22.76], [-5.89, -3.4, 23.43], [-3.86, -2.34, 24.53], [-7.72, -0.01, 6.87], [-5.79, 1.11, 7.69], [-7.72, 2.23, 8.5], [-5.79, 1.11, 10.08], [-7.72, 2.23, 10.85], [-7.72, -0.0, 11.64], [-7.72, 2.23, 13.22], [-7.72, -0.0, 14.01], [-5.79, 1.11, 14.8], [-7.72, -0.0, 16.37], [-5.79, 1.11, 17.16], [-7.72, 2.23, 17.95], [-5.8, 1.07, 19.5], [-7.72, 2.26, 20.23], [-7.61, 0.28, 21.34], [-7.67, 2.18, 24.46], [-7.67, -0.06, 23.69], [-5.42, 0.73, 24.68], [-3.86, -0.01, 6.87], [-1.93, 1.11, 7.69], [-3.86, 2.23, 8.5], [-1.93, 1.11, 10.08], [-3.86, 2.23, 10.85], [-3.86, -0.0, 11.64], [-3.86, 2.23, 13.22], [-3.86, -0.0, 14.01], [-1.93, 1.11, 14.8], [-3.86, -0.0, 16.37], [-1.93, 1.11, 17.16], [-3.86, 2.23, 17.95], [-1.95, 1.08, 19.52], [-3.94, 2.24, 20.34], [-3.82, -0.01, 21.15], [-3.92, 2.27, 22.71], [-3.79, 0.02, 23.43], [-2.17, 1.45, 24.45], [-5.79, 3.34, 6.87], [-3.86, 4.46, 7.69], [-5.79, 5.57, 8.5], [-3.86, 4.46, 10.08], [-5.79, 5.57, 10.85], [-5.79, 3.34, 11.64], [-5.79, 5.57, 13.22], [-5.79, 3.34, 14.01], [-3.86, 4.46, 14.8], [-5.79, 3.34, 16.37], [-3.86, 4.46, 17.16], [-5.79, 5.57, 17.95], [-3.89, 4.49, 19.52], [-5.81, 5.53, 20.34], [-5.9, 3.32, 20.97], [-5.83, 5.47, 23.01], [-5.5, 3.46, 24.52], [-3.39, 4.58, 24.36], [-9.65, 3.34, 6.87], [-7.72, 4.46, 7.69], [-7.72, -4.46, 8.5], [-7.72, 4.46, 10.08], [-7.72, -4.46, 10.85], [0.0, 0.0, 11.64], [-7.72, -4.46, 13.22], [0.0, 0.0, 14.01], [-7.72, 4.46, 14.8], [0.0, 0.0, 16.37], [-7.72, 4.46, 17.16], [-7.72, -4.46, 17.95], [-7.74, 4.48, 19.47], [-7.73, -4.51, 20.29], [-9.58, 3.25, 20.97], [-7.77, -4.33, 22.51], [-0.36, -0.22, 24.7], [-6.39, -5.03, 24.87], [-1.93, 3.34, 6.87], [-7.72, -2.23, 7.69], [-1.92, 5.57, 8.5], [-7.72, -2.23, 10.08], [-1.93, 5.57, 10.85], [-1.93, 3.34, 11.64], [-1.93, 5.57, 13.22], [-1.93, 3.34, 14.01], [-7.72, -2.23, 14.8], [-1.93, 3.34, 16.37], [-7.72, -2.23, 17.16], [-1.93, 5.57, 17.95], [-7.7, -2.14, 19.58], [-1.94, 5.59, 20.27], [-2.0, 3.34, 20.95], [-1.86, 5.59, 22.5], [-1.91, 3.36, 23.21], [-7.86, -2.32, 24.24], [-3.86, 6.68, 6.87], [-1.93, 7.8, 7.69], [-1.92, -1.12, 8.5], [-1.93, 7.8, 10.08], [-1.93, -1.12, 10.85], [-3.86, 6.69, 11.64], [-1.93, -1.11, 13.22], [-3.86, 6.69, 14.01], [-1.93, 7.8, 14.8], [-3.86, 6.69, 16.37], [-1.93, 7.8, 17.16], [-1.93, -1.11, 17.95], [-1.91, 7.74, 19.51], [-1.88, -1.11, 20.36], [-3.93, 6.7, 21.14], [-1.91, -1.15, 22.97], [-3.85, 6.6, 23.42], [-2.06, 7.24, 24.6], [-1.88, 2.94, 36.33], [-5.74, -0.41, 36.27], [-2.86, 0.15, 36.27], [-4.78, 2.37, 36.27], [-5.1, 4.05, 34.02], [-3.16, 1.83, 34.02], [-6.08, 1.27, 34.02], [-2.2, 4.59, 34.02], [-4.45, 0.7, 31.71], [-8.32, -2.64, 31.71], [-3.49, 3.49, 31.71], [-1.56, 1.26, 31.71], [-1.9, 2.94, 29.41], [-5.74, -0.44, 29.45], [-2.81, 0.14, 29.4], [-4.78, 2.43, 29.41], [-5.25, 3.9, 26.57], [-3.18, 1.82, 27.18], [-6.09, 1.24, 27.29], [-2.21, 4.61, 27.12], [-3.81, -2.64, 36.33], [-7.67, -5.98, 36.27], [-6.72, 4.61, 36.27], [-6.71, -3.2, 36.27], [-7.03, -1.53, 34.02], [-5.09, -3.74, 34.02], [-8.01, -4.31, 34.02], [-4.13, -0.98, 34.02], [-6.39, -4.87, 31.71], [-2.52, -1.53, 31.71], [-5.42, -2.08, 31.71], [-5.42, 5.72, 31.71], [-3.78, -2.64, 29.38], [-7.73, -5.99, 29.4], [-6.65, 4.61, 29.4], [-6.7, -3.2, 29.42], [-6.99, -1.51, 27.16], [-5.09, -3.74, 27.16], [-8.03, -4.25, 27.16], [-4.11, -0.91, 27.16], [-7.67, 1.82, 36.33], [-3.81, 5.17, 36.27], [-8.65, -0.96, 36.27], [-2.85, 7.95, 36.27], [-1.24, -0.41, 34.02], [-8.95, 0.72, 34.02], [-4.15, 6.84, 34.02], [-7.99, 3.48, 34.02], [-2.52, 6.28, 31.71], [-6.39, 2.93, 31.71], [-9.28, 2.37, 31.71], [-7.35, 0.14, 31.71], [-7.69, 1.82, 29.49], [-3.83, 5.14, 29.36], [-8.63, -1.0, 29.44], [-2.86, 7.98, 29.38], [-1.09, -0.42, 26.67], [-8.93, 0.67, 27.24], [-4.11, 6.8, 27.09], [-7.99, 3.48, 27.27]], "relaxed_positions_A": [[-5.79, -3.35, 6.87], [-3.86, -2.23, 7.69], [-5.79, -1.12, 8.5], [-3.86, -2.23, 10.08], [-5.79, -1.12, 10.85], [-5.79, -3.34, 11.64], [-5.79, -1.11, 13.22], [-5.79, -3.34, 14.01], [-3.86, -2.23, 14.8], [-5.79, -3.34, 16.37], [-3.86, -2.23, 17.16], [-5.79, -1.11, 17.95], [-3.85, -2.22, 19.55], [-5.77, -1.1, 20.37], [-5.72, -3.36, 21.14], [-5.74, -1.16, 22.78], [-5.89, -3.4, 23.45], [-3.85, -2.35, 24.6], [-7.72, -0.01, 6.87], [-5.79, 1.11, 7.69], [-7.72, 2.23, 8.5], [-5.79, 1.11, 10.08], [-7.72, 2.23, 10.85], [-7.72, 0.0, 11.64], [-7.72, 2.23, 13.22], [-7.72, 0.0, 14.01], [-5.79, 1.11, 14.8], [-7.72, 0.0, 16.37], [-5.79, 1.11, 17.16], [-7.72, 2.23, 17.95], [-5.79, 1.06, 19.51], [-7.72, 2.26, 20.23], [-7.61, 0.29, 21.37], [-7.68, 2.17, 24.55], [-7.68, -0.04, 23.7], [-5.39, 0.76, 24.73], [-3.86, -0.01, 6.87], [-1.93, 1.11, 7.69], [-3.86, 2.23, 8.5], [-1.93, 1.11, 10.08], [-3.86, 2.23, 10.85], [-3.86, 0.0, 11.64], [-3.86, 2.23, 13.22], [-3.86, 0.0, 14.01], [-1.93, 1.11, 14.8], [-3.86, 0.0, 16.37], [-1.93, 1.11, 17.16], [-3.86, 2.23, 17.95], [-1.95, 1.09, 19.54], [-3.93, 2.24, 20.33], [-3.81, -0.02, 21.16], [-3.88, 2.25, 22.7], [-3.8, 0.03, 23.43], [-2.16, 1.44, 24.5], [-5.79, 3.34, 6.87], [-3.86, 4.46, 7.69], [-5.79, 5.57, 8.5], [-3.86, 4.46, 10.08], [-5.79, 5.57, 10.85], [-5.79, 3.34, 11.64], [-5.79, 5.57, 13.22], [-5.79, 3.34, 14.01], [-3.86, 4.46, 14.8], [-5.79, 3.34, 16.37], [-3.86, 4.46, 17.16], [-5.79, 5.57, 17.95], [-3.88, 4.49, 19.53], [-5.81, 5.54, 20.34], [-5.9, 3.32, 20.97], [-5.83, 5.46, 23.07], [-5.53, 3.51, 24.65], [-3.41, 4.56, 24.4], [-9.65, 3.34, 6.87], [-7.72, 4.46, 7.69], [-7.72, -4.46, 8.5], [-7.72, 4.46, 10.08], [-7.72, -4.46, 10.85], [0.0, 0.0, 11.64], [-7.72, -4.46, 13.22], [0.0, 0.0, 14.01], [-7.72, 4.46, 14.8], [0.0, 0.0, 16.37], [-7.72, 4.46, 17.16], [-7.72, -4.46, 17.95], [-7.74, 4.5, 19.48], [-7.72, -4.51, 20.3], [-9.58, 3.25, 20.98], [-7.77, -4.34, 22.54], [-0.39, -0.26, 24.8], [-6.34, -5.0, 24.95], [-1.93, 3.34, 6.87], [-7.72, -2.23, 7.69], [-1.92, 5.57, 8.5], [-7.72, -2.23, 10.08], [-1.93, 5.57, 10.85], [-1.93, 3.34, 11.64], [-1.93, 5.57, 13.22], [-1.93, 3.34, 14.01], [-7.72, -2.23, 14.8], [-1.93, 3.34, 16.37], [-7.72, -2.23, 17.16], [-1.93, 5.57, 17.95], [-7.7, -2.14, 19.6], [-1.94, 5.59, 20.28], [-1.98, 3.34, 20.98], [-1.87, 5.6, 22.52], [-1.92, 3.35, 23.24], [-7.87, -2.3, 24.27], [-3.86, 6.68, 6.87], [-1.93, 7.8, 7.69], [-1.92, -1.12, 8.5], [-1.93, 7.8, 10.08], [-1.93, -1.12, 10.85], [-3.86, 6.69, 11.64], [-1.93, -1.11, 13.22], [-3.86, 6.69, 14.01], [-1.93, 7.8, 14.8], [-3.86, 6.69, 16.37], [-1.93, 7.8, 17.16], [-1.93, -1.11, 17.95], [-1.91, 7.73, 19.52], [-1.89, -1.11, 20.36], [-3.95, 6.7, 21.17], [-1.91, -1.15, 23.03], [-3.85, 6.59, 23.43], [-2.09, 7.24, 24.66], [-1.88, 2.94, 36.4], [-5.74, -0.41, 36.34], [-2.86, 0.16, 36.34], [-4.78, 2.37, 36.34], [-5.11, 4.05, 34.08], [-3.16, 1.83, 34.09], [-6.08, 1.27, 34.08], [-2.2, 4.59, 34.09], [-4.46, 0.7, 31.78], [-8.32, -2.64, 31.78], [-3.49, 3.49, 31.78], [-1.56, 1.26, 31.78], [-1.91, 2.94, 29.47], [-5.73, -0.44, 29.51], [-2.81, 0.14, 29.45], [-4.79, 2.43, 29.46], [-5.25, 3.9, 26.69], [-3.2, 1.8, 27.22], [-6.09, 1.23, 27.33], [-2.19, 4.62, 27.17], [-3.81, -2.64, 36.4], [-7.67, -5.98, 36.34], [-6.72, 4.61, 36.34], [-6.71, -3.2, 36.34], [-7.04, -1.52, 34.08], [-5.09, -3.74, 34.09], [-8.01, -4.31, 34.08], [-4.14, -0.98, 34.09], [-6.39, -4.87, 31.78], [-2.53, -1.53, 31.78], [-5.42, -2.08, 31.78], [-5.42, 5.72, 31.78], [-3.77, -2.64, 29.45], [-7.73, -5.99, 29.46], [-6.64, 4.61, 29.46], [-6.7, -3.22, 29.48], [-6.99, -1.52, 27.26], [-5.08, -3.74, 27.23], [-8.01, -4.25, 27.22], [-4.12, -0.91, 27.21], [-7.67, 1.82, 36.4], [-3.81, 5.17, 36.34], [-8.65, -0.96, 36.34], [-2.85, 7.95, 36.34], [-1.24, -0.41, 34.08], [-8.95, 0.72, 34.09], [-4.15, 6.84, 34.08], [-8.0, 3.48, 34.09], [-2.53, 6.28, 31.78], [-6.39, 2.93, 31.78], [-9.28, 2.38, 31.78], [-7.35, 0.15, 31.78], [-7.68, 1.83, 29.55], [-3.83, 5.14, 29.41], [-8.63, -0.99, 29.49], [-2.86, 7.98, 29.43], [-1.08, -0.42, 26.79], [-8.93, 0.65, 27.3], [-4.1, 6.79, 27.14], [-7.99, 3.52, 27.34]], "largest_force_eV_per_A": 0.039}, "notes_on_the_results": {"warnings": ["The joined cell has rearranged, moving an atom of Na in Na₂O by 1.9 Å, and another search could end elsewhere."]}, "run_times": ["structure search with the learned potential PET-MAD and D3 (186 atoms): 441 s on 16 vCPUs (AMD EPYC).", "r²SCAN+rVV10 potentials and edges of a bulk crystal in our DFT code (3 atoms): 9 s on 16 vCPUs (AMD EPYC).", "HSE06 band edges of a bulk crystal in our DFT code (3 atoms): 6 s on 16 vCPUs (Intel Xeon).", "r²SCAN+rVV10 relaxation of a slab in our DFT code, 3 runs (60 to 186 atoms): 76 to 857 s each on 16 vCPUs (Intel Xeon).", "r²SCAN+rVV10 single point of a slab in our DFT code (186 atoms): 354 s on 60 vCPUs (AMD EPYC).", "r²SCAN+rVV10 single point of a slab in our DFT code, 2 runs (60 to 126 atoms): 77 to 131 s each on 16 vCPUs (AMD EPYC, Intel Xeon)."]}